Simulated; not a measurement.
{"material": "P-6m2 WN(10-10) on I4/mmm SnF₄(001)", "family": "metals on semiconductors and insulators", "design": {"substrate": "SnF4", "film": "WN", "fit": 1}, "method": "One abrupt interface between two stoichiometric slabs in vacuum, at 0 K, with the film strained to the substrate. Indices are on the axes of each space group's standard setting. Each crystal was relaxed beforehand in r²SCAN+rVV10 in VASP. The learned potential PET-MAD ranked its faces and endings, and with D3 chose the arrangement, and but for magnetic metals and some other magnets set the film's thinning and inner displacements and each slab's far face, which DFT holds as they are. r²SCAN+rVV10 in our DFT code (PAW, 480 eV, dipole correction) relaxed up to 6 Å on each side of the interface, and the same atoms of each slab alone, for up to three pairs of endings. The values are those of the pair with the highest work of separation less the cost of its two cuts, which is the potential's less what the bare slabs gain in DFT. Band edges are those of the unstrained bulk crystals in HSE06, plus any spin–orbit shift from r²SCAN in VASP, lined up by the atoms' potentials in each slab's middle, and followed to the interface along any field there.", "check_against_measurements": {"summary": "The barriers were compared with published measurements on 249 pairs, whatever face was measured and with a pair's two barriers related by its measured gap, and were 0.45 eV off for electrons and 0.53 for holes (root mean square), with the largest misses on wide gaps. Their differences between two substrates under one metal beat predicting none, though for electrons only narrowly without the gaps of over 5 eV, but those between two metals on one substrate didn't: they were 0.44 eV off against 0.38, though 70% of those measured at 0.2 eV or more had the right sign. The works were compared with those of 62 pairs, mostly from liquid drops on ceramics or glass and then raised by 28% (the median by which the solid metals' calculated surface energies exceed their liquids' measured surface tensions), and were 0.76 J/m² too high on average, most of all on nitrides, SiC and diamond, and their differences were worse than predicting none (1.04 against 0.54 J/m²). The dipole is unchecked. Where two metals' barriers were calculated to differ by 0.65 eV or more, the measured difference was typically a third of that, so a ranking of metals is the calculation's, and may not hold in real contacts. The 25 electron barriers that were calculated at 0.6 eV or less, with 1.5 eV or more for holes, were 0.5 eV too low on average. About a fifth of the library was added after this comparison: most of its magnets, ordered alloys and semimetals, every crystal of over 24 atoms, and those with Pr, Nd or a noble gas. Eleven electron barriers with those metals, seven of them Cr's, were then 0.77 eV off, or 0.43 without Cr on BN, which was 2.2 eV too low. Three more were stopped unfinished.", "properties": {"electron barrier": {"bar": "missed, with an error in a change of substrate of 0.63 eV, against a bar of 0.40 and 1.31 for predicting no change", "least_change_taken_as_resolved": "0.65 eV"}, "hole barrier": {"bar": "missed, with an error in a change of substrate of 0.80 eV, against a bar of 0.40 and 1.71 for predicting no change", "least_change_taken_as_resolved": "0.8 eV"}}, "failed": {"a barrier's change between two metals on one substrate": "an error of 0.44 eV, against a bar of 0.40 and 0.38 for predicting no change", "work of separation": "an error in a change of 1.04 J/m², against a bar of 0.45 and 0.54 for predicting no change"}}, "known_limit": "Against measurements of liquid metals on crystals with a gap, this method's works of separation did worse than predicting no change. They are those of ideal, clean faces, and can be many times the measured ones, above all on diamond, SiC and nitrides. Our DFT code often warns that a k-mesh, which is shifted off Γ, lacks the crystal's symmetry. For 107 bulk crystals with that warning, the HSE06 gaps were within 0.1 eV of VASP's. Its effect on the slabs is untested.", "warnings": ["Nothing tests how far the two crystals would react in time, or whether this interface could be grown. Other faces, endings or oxygen contents can give very different values."], "caution": "Some of these results are doubtful; see the notes after them.", "substrate": {"formula": "SnF4", "space_group": "I4/mmm", "lattice_lengths_A": [4.065, 4.065, 7.606], "face": "(001)", "cells_in_the_ending": 1, "outer_planes_before_relaxing": "F, SnF₂ at 1.9 Å", "on_the_relaxed_bare_face": "each element's outermost atom lies at a depth of 0.0 Å for F and 1.9 Å for Sn", "hse06_gap_eV": 5.54, "r2scan_rvv10_gap_without_spin_orbit_coupling_eV": 4.07, "spin_orbit_coupling_included": true, "bare_ionisation_energy_eV": 12.51, "bare_electron_affinity_eV": 6.97}, "film": {"formula": "WN", "space_group": "P-6m2", "lattice_lengths_A": [2.845, 2.845, 2.888], "face": "(10-10)", "cells_in_the_ending": 1, "outer_planes_before_relaxing": "N, W at 0.8 Å, N at 2.5 Å", "on_the_relaxed_bare_face": "each element's outermost atom lies at a depth of 0.0 Å for N and 0.7 Å for W", "note": "The lattice lengths are the unstrained crystal's, and the bare levels the strained film's.", "bare_work_function_eV": 5.05}, "fit": "2 cells of WN(10-10) on 1 of SnF₄(001), with [1-213] along [100], in 16.5 Å² and 45 atoms; the film is strained by +1.0% and −0.5% in the plane and +0.0% along its normal", "values": {"electron_barrier_eV": 0.08, "hole_barrier_eV": 5.47, "work_of_separation_J_per_m2": 0.39, "shortest_distance_across_A": 2.37, "interface_dipole_eV": -1.99}, "standard_errors": {"electron_barrier_eV": 0.2, "hole_barrier_eV": 0.2, "interface_dipole_eV": 0.2}, "definitions": {"electron_barrier_eV": "The substrate's conduction edge less the Fermi level.", "hole_barrier_eV": "The Fermi level less the substrate's valence edge.", "work_of_separation_J_per_m2": "The energy to part the interface into two relaxed slabs, with the film still strained.", "shortest_distance_across_A": "The shortest distance between an atom of the substrate and one of the film.", "interface_dipole_eV": "How far joining raises the film's levels against the substrate's, from where a common vacuum level puts them.", "standard_errors": "Rough allowances for tied endings, a field in a slab, charge in r²SCAN's bands or a semimetal's gap on the k-mesh. They aren't statistical, and leave out the method's own error."}, "search": ["the learned potential PET-MAD, with D3's dispersion, relaxed 32 placings, and has a work of separation of 0.49 J/m² for this one", "SnF₄ ends, before relaxing and in one cell of its face, in F, SnF₂ at 1.9 Å", "WN ends, before relaxing and in one cell of its face, in N, W at 0.8 Å, N at 2.5 Å"], "other_endings": [], "bonding": "shortest distance across 2.37 Å (W–F, the film's atom first); contacts within 1.17 times their covalent radii and 0.7 Å of both atoms' shortest: W–F 6.1 per nm² at 2.37 Å", "structure": {"cell_A": [[4.065, 0.0, 0.0], [0.0, 4.065, 0.0], [0.0, 0.0, 44.8]], "symbols": "F Sn F F F F Sn F F F F Sn F F F F Sn F F F F Sn F F F W N W N W N W N W N W N W N W N W N W N", "substrate_atoms": 25, "positions_from_the_learned_potential_A": [[4.05, 0.0, 6.78], [4.06, 4.06, 8.65], [4.06, 2.03, 8.64], [2.03, 4.06, 8.64], [4.06, 0.0, 10.54], [2.03, 2.03, 10.68], [2.03, 2.03, 12.57], [2.03, 0.0, 12.57], [0.0, 2.03, 12.57], [2.03, 2.03, 14.47], [0.0, 0.0, 14.47], [0.0, 0.0, 16.37], [0.0, 2.03, 16.37], [2.03, 0.0, 16.37], [4.06, 4.06, 18.27], [2.03, 2.03, 18.27], [2.03, 2.03, 20.17], [2.03, 0.0, 20.17], [0.0, 2.03, 20.17], [2.03, 2.03, 22.09], [4.06, 0.01, 22.07], [0.01, 0.02, 23.94], [0.01, 2.05, 24.11], [2.04, 0.01, 24.11], [0.01, 0.02, 25.87], [2.03, 2.06, 38.02], [2.03, 0.02, 37.32], [1.02, 1.04, 35.67], [1.02, 3.07, 34.83], [2.03, 2.06, 33.19], [2.03, 0.02, 32.37], [1.02, 1.04, 30.72], [1.0, 3.08, 29.96], [2.04, 2.05, 28.29], [2.04, 0.02, 27.64], [0.0, 0.02, 38.02], [0.0, 2.05, 37.32], [3.05, 3.07, 35.67], [3.05, 1.04, 34.83], [0.0, 0.02, 33.19], [4.06, 2.05, 32.37], [3.04, 3.07, 30.72], [3.06, 1.02, 29.96], [0.0, 0.02, 28.25], [0.0, 2.05, 27.64]], "relaxed_positions_A": [[4.05, 0.0, 6.78], [4.06, 4.06, 8.65], [4.06, 2.03, 8.64], [2.03, 4.06, 8.64], [4.06, 0.0, 10.54], [2.03, 2.03, 10.68], [2.03, 2.03, 12.57], [2.03, 0.0, 12.57], [0.0, 2.03, 12.57], [2.03, 2.03, 14.47], [0.0, 0.0, 14.47], [0.0, 0.0, 16.37], [0.0, 2.03, 16.37], [2.03, 0.0, 16.37], [4.06, 4.06, 18.27], [2.03, 2.03, 18.27], [2.03, 2.03, 20.17], [2.03, 0.0, 20.17], [0.0, 2.03, 20.17], [2.03, 2.03, 22.08], [4.07, 0.01, 22.02], [0.0, 0.01, 23.92], [0.0, 2.05, 24.09], [2.04, 0.01, 24.09], [0.0, 0.02, 25.89], [2.03, 2.05, 38.03], [2.03, 0.02, 37.33], [1.02, 1.03, 35.67], [1.02, 3.07, 34.83], [2.03, 2.05, 33.2], [2.03, 0.02, 32.38], [1.03, 1.04, 30.72], [1.0, 3.09, 29.97], [2.03, 2.05, 28.32], [2.03, 0.02, 27.66], [0.0, 0.02, 38.03], [0.0, 2.05, 37.33], [3.05, 3.07, 35.67], [3.05, 1.03, 34.83], [0.0, 0.02, 33.2], [4.06, 2.05, 32.38], [3.04, 3.06, 30.72], [3.07, 1.01, 29.97], [0.0, 0.02, 28.25], [0.0, 2.05, 27.66]], "largest_force_eV_per_A": 0.052}, "notes_on_the_results": {"warnings": ["The Fermi level has reached r²SCAN's own conduction band, whose carriers hold it back, so the barriers are less sure. The edges are read just behind the relaxed atoms."]}, "run_times": ["structure search with the learned potential PET-MAD and D3 (45 atoms): 147 s on 16 vCPUs (AMD EPYC).", "r²SCAN+rVV10 potentials and edges of a bulk crystal in our DFT code (5 atoms): 5 s on 16 vCPUs (AMD EPYC).", "HSE06 band edges of a bulk crystal in our DFT code (5 atoms): 6 s on 16 vCPUs (AMD EPYC).", "r²SCAN+rVV10 relaxation of a slab in our DFT code, 3 runs (20 to 45 atoms): 23 to 69 s each on 16 vCPUs (AMD EPYC, Intel Xeon).", "r²SCAN+rVV10 single point of a slab in our DFT code, 3 runs (20 to 45 atoms): 13 to 64 s each on 16 vCPUs (AMD EPYC)."]}